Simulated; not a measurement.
{"formula": "FrY2CuS4", "space_group": "Cmcm", "property": "effective masses", "method": {"name": "r²SCAN without spin–orbit coupling or phonons, as the bare bands' conductivity masses, averaged over each edge's carriers at 300 K", "program": "The DFT code and BoltzTraP2 26.3.1", "known_error": "In our tests against HSE06 with spin–orbit coupling, r²SCAN's mean masses were 8% off for the electrons of 12 semiconductors and 13% off for the holes of nine, which were mostly too light."}, "notes": ["A carrier's mass is the harmonic mean over directions.", "The distance to the next band is the least at one k-point, among the states within 0.1 eV of the edge.", "Spin–orbit coupling on its heavy atoms can change the masses markedly.", "Coordinates of k are in the reciprocal axes of the conventional cell.", "The remaining notes are on the crystal's structure and ground state.", "Nearly all the compounds of Fr from which the hull is built are copies of like elements' compounds, so a missing competing phase is likelier than usual.", "r²SCAN puts Cu's and Ag's filled d levels too high, so such a compound's gap is typically 0.6 to 1.1 eV too narrow, and can close."], "values": {"electron_mass_mₑ": 0.65, "electron_masses_by_direction_mₑ": {"along a": 0.32, "along b": 1.1, "along c": 1.7}, "electron_density_of_states_mass_mₑ": 0.82, "effective_density_of_conduction_states_at_300_K_per_cm3": 1.9e+19, "conduction_bottom_at": "zone-boundary point k = (0, 1, 0)", "distance_to_the_next_conduction_band_eV": 0.03, "hole_mass_mₑ": 2.0, "hole_masses_by_direction_mₑ": {"along a": 1.1, "along c": 3.1, "along b": 3.7}, "hole_density_of_states_mass_mₑ": 3.2, "effective_density_of_valence_states_at_300_K_per_cm3": 1.4e+20, "valence_top_at": "near k = (0, 1, 0.33)", "distance_to_the_next_valence_band_eV": 0.0}, "structure": {"cell": {"a": 4.018, "b": 14.192, "c": 13.9}, "sites": [["Fr", "4c", 0, 0.1043, 0.25], ["Y", "8f", 0, 0.3657, 0.0606], ["Cu", "4c", 0, 0.8293, 0.25], ["S", "4a", 0, 0, 0], ["S", "4c", 0, 0.4126, 0.25], ["S", "8f", 0, 0.2543, 0.6044]], "relaxed_in": "r²SCAN", "starting_structure": "a guess, made by putting other elements into another crystal's structure, with its cell estimated from like compounds, by learned potentials and a fit to DFT's volumes"}, "ground_state": {"method": "r²SCAN", "program": "dft", "energy_above_hull_meV_per_atom": 0, "magnetic_order": "none"}, "run_times": {"this_property": ["r²SCAN single point with band energies, 5 runs (16 atoms, 24 k-points): from 12 s (bands at 40 k-points) to 72 s (bands at 320 k-points) on 16 vCPUs (Intel Xeon), summing to 4.0 min.", "r²SCAN single point with band energies (16 atoms, 24 k-points, bands at 12 k-points): 13 s on 4 vCPUs (AMD EPYC).", "BoltzTraP2, band interpolation and Boltzmann transport (16 atoms, 7 bands, 386 irreducible k-points): 24 s on 4 vCPUs (Intel Xeon).", "Together these used 67 vCPU-minutes."]}}